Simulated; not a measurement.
{"property": "how strain changes a point defect's energies", "host": "wurtzite AlN", "formula": "AlN", "defect": "Ga on a site of Al", "symbol": "Ga_Al", "method": "Plane-wave PAW DFT, in a supercell of 160 sites with one k-point away from Γ, Gaussian smearing of 0.01 eV and no symmetry, at 0 K and without vibrations, dispersion or spin–orbit coupling. Each charge starts from its own lowest site, structure and spin, which a search of many sites, rebonded shapes and random moves had found in r²SCAN and HSE06, without strain and with an older build. HSE06 relaxed the atoms to 0.005 eV/Å without strain, and to 0.01 at each strain of the series. DD-r²SCAN and r²SCAN each moved the atoms again, without strain. Each method has its own lattice and elastic constants, and its cutoff's middle is 510 eV in HSE06, 570 eV in DD-r²SCAN and 570 eV in r²SCAN. DD-r²SCAN is a dielectric-dependent global hybrid on r²SCAN, whose 23.6% of exact exchange is the inverse of r²SCAN's optical permittivity. G₀W₀ gives only the slope of the host's gap, on r²SCAN's orbitals and lattice and among 6×6×2 k-points, and warned that its gap or screening isn't converged. Each relaxed cell was searched for lower electronic states. A strained one starts from the unstrained structure and magnetic order, so another form may come lower under strain. Dipoles come from the stress less the perfect supercell's, averaged over the defect's own symmetry.", "known_error": "Against measurements, and as a share of their mean size, HSE06 missed the volumes of 12 dopants in Si, Ge, GaAs and diamond by 20% on average, the pressure shifts of 16 levels in Si, Ge, GaAs and InP by 19%, and the traceless dipoles of 6 defects in Si and diamond by 26%, with every clear sign right. Most of those levels' shifts are largely the band's own. No other host was checked, and so no oxide or nitride.", "definitions": "Strain and stress are positive in tension. The conventional cell's a lies along x and its b in the plane of x and y, and tensors are listed as xx, yy, zz, yz, xz and xy. The elastic dipole is minus the formation energy's slope in the strain, with the atoms' chemical potentials fixed. The relaxation volume is that energy's slope in the pressure, where 1 Å³ is 6.24 meV/GPa. It's the crystal's change of volume at a fixed number of sites. An atom's listed neighbours are only its nearest, and may leave out bonds that are over about a tenth longer. Under biaxial strain the crystal is a film on the named plane with a free face, and under uniaxial stress a bar along the named direction with free sides, both by linear elasticity. The values hold only for the printed form and its copies under the host's symmetry. Any form on an unlike site or along an unlike bond (basal instead of along c, or the reverse) wasn't strained, though it can lie close in energy and have slopes of the other sign.", "notes": [], "host_crystal": {"space_group": "P6_3mc", "a_b_c_Å": {"HSE06": [3.105, 3.105, 4.968], "DD-r²SCAN": [3.094, 3.094, 4.951], "r²SCAN": [3.107, 3.107, 4.979]}, "volume_per_atom_Å3": {"HSE06": 10.37, "DD-r²SCAN": 10.26, "r²SCAN": 10.41}, "bulk_modulus_GPa": {"HSE06": 212, "DD-r²SCAN": 220, "r²SCAN": 210}, "elastic_constants_in_HSE06_GPa": {"C11": 406, "C12": 140, "C13": 110, "C33": 381, "C44": 123, "C66": 133}, "band_gap_eV": {"HSE06": 5.62, "DD-r²SCAN": 6.79, "r²SCAN": 4.91}, "gap_under_pressure_meV_per_GPa": {"HSE06": 43.7, "DD-r²SCAN": 43.8, "r²SCAN": 42.1, "G₀W₀": 47.5}}, "states": [{"charge": 0, "net_spin_μB": 0, "structure_in_HSE06": {"point_group_within_0.1_Å": "3m", "in_words": "One Ga has 4 N at 1.94 to 1.95 Å, and lies on a site of Al, which in the perfect crystal has 4 neighbours at a mean 1.89 Å.", "nearest_atoms_Å": ["Ga 0.00 0.00 0.00", "N -1.59 -0.92 -0.61", "N 1.59 -0.92 -0.61", "N 0.00 1.84 -0.61", "N 0.00 0.00 1.95"]}, "Bader_charges_and_volumes_in_HSE06": "Ga +1.68 e and 8.8 Å³; the perfect host's Al +2.48 e and 3.7 Å³; the perfect host's N -2.48 e and 17.0 Å³", "elastic_dipole_eV": {"HSE06": [2.3, 2.3, 3.2, 0.0, 0.0, 0.0], "DD-r²SCAN": [2.3, 2.3, 3.1, 0.0, 0.0, 0.0], "r²SCAN": [2.2, 2.2, 3.1, 0.0, 0.0, 0.0]}, "relaxation_volume_Å3": {"HSE06": 2.0, "DD-r²SCAN": 1.9, "r²SCAN": 2.0}, "slopes_of_the_formation_energy": {"meV_per_%_of_biaxial_strain": {"(0 0 1)": {"HSE06": -29, "DD-r²SCAN": -28, "r²SCAN": -28}}, "meV_per_%_of_strain_under_uniaxial_stress": {"[1 0 0]": {"HSE06": -10, "DD-r²SCAN": -10, "r²SCAN": -10}}}}], "agreement_of_the_methods": "Each of the defect's volumes and slopes has 3 methods. Of the 3 that aren't close to zero, they agree on every sign, and their range is a median 3% of the largest size.", "series_in_HSE06": {"hydrostatic_pressure": {"volume_change_%": [-1.5, 0.0, 1.5], "pressure_GPa": [3.27, 0.0, -3.08], "band_gap_eV": [5.761, 5.623, 5.485], "charge_0": {"change_in_formation_energy_meV": [41, 0, -39], "mean_distance_from_Ga_to_its_4_nearest_N_Å": [1.929, 1.939, 1.949]}}, "biaxial_strain_on_(0 0 1)": {"strain_%": [-2.0, -1.0, 0.0, 1.0, 2.0], "stress_GPa": [-10.51, -5.05, 0.0, 4.65, 8.92], "volume_change_per_unit_strain": 1.42, "band_gap_eV": [6.014, 5.84, 5.623, 5.405, 5.189], "charge_0": {"change_in_formation_energy_meV": [60, 29, 0, -28, -55], "mean_distance_from_Ga_to_its_4_nearest_N_Å": [1.921, 1.93, 1.939, 1.949, 1.958]}}, "uniaxial_stress_along_[1 0 0]": {"strain_%": [-1.0, 0.0, 1.0], "stress_GPa": [-3.53, 0.0, 3.35], "volume_change_per_unit_strain": 0.51, "band_gap_eV": [5.698, 5.623, 5.544], "charge_0": {"change_in_formation_energy_meV": [10, 0, -10], "mean_distance_from_Ga_to_its_4_nearest_N_Å": [1.936, 1.939, 1.942]}}}, "run_times": ["HSE06 relaxation and search for lower states of the perfect supercell, in the DFT code (160 atoms): 27 s on one H200.", "HSE06 relaxation and search for lower states, in the DFT code (160 atoms): 27 s on one H200.", "HSE06 relaxations and searches for lower states under strain of the perfect supercell, in the DFT code, 3 runs (160 atoms): 37 to 61 s each on one H200.", "HSE06 relaxations and searches for lower states under strain, in the DFT code (160 atoms): 111 s on one H200.", "DD-r²SCAN relaxation and search for lower states of the perfect supercell, in the DFT code (160 atoms): 27 s on one H200.", "DD-r²SCAN relaxation and search for lower states, in the DFT code (160 atoms): 29 s on one H200.", "r²SCAN relaxation and search for lower states of the perfect supercell, in the DFT code (160 atoms): 79 s on 8 vCPUs (AMD EPYC).", "r²SCAN relaxation and search for lower states, in the DFT code (160 atoms): 83 s on 8 vCPUs (AMD EPYC)."]}